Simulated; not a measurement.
{"material": "P4/nmm PaAs₂(101) on R-3m La₂GeI₂(0001)", "family": "metals on semiconductors and insulators", "design": {"substrate": "La2GeI2", "film": "PaAs2", "fit": 1}, "method": "One abrupt interface between two stoichiometric slabs in vacuum, at 0 K, with the film strained to the substrate. Indices are on the axes of each space group's standard setting. Each crystal was relaxed beforehand in r²SCAN+rVV10 in VASP. The learned potential PET-MAD ranked its faces and endings, and with D3 chose the arrangement, and but for magnetic metals and some other magnets set the film's thinning and inner displacements and each slab's far face, which DFT holds as they are. r²SCAN+rVV10 in our DFT code (PAW, 480 eV, dipole correction) relaxed up to 6 Å on each side of the interface, and the same atoms of each slab alone, for up to three pairs of endings. The values are those of the pair with the highest work of separation less the cost of its two cuts, which is the potential's less what the bare slabs gain in DFT. Band edges are those of the unstrained bulk crystals in HSE06, plus any spin–orbit shift from r²SCAN in VASP, lined up by the atoms' potentials in each slab's middle, and followed to the interface along any field there.", "check_against_measurements": {"summary": "The barriers were compared with published measurements on 249 pairs, whatever face was measured and with a pair's two barriers related by its measured gap, and were 0.45 eV off for electrons and 0.53 for holes (root mean square), with the largest misses on wide gaps. Their differences between two substrates under one metal beat predicting none, though for electrons only narrowly without the gaps of over 5 eV, but those between two metals on one substrate didn't: they were 0.44 eV off against 0.38, though 70% of those measured at 0.2 eV or more had the right sign. The works were compared with those of 62 pairs, mostly from liquid drops on ceramics or glass and then raised by 28% (the median by which the solid metals' calculated surface energies exceed their liquids' measured surface tensions), and were 0.76 J/m² too high on average, most of all on nitrides, SiC and diamond, and their differences were worse than predicting none (1.04 against 0.54 J/m²). The dipole is unchecked. Where two metals' barriers were calculated to differ by 0.65 eV or more, the measured difference was typically a third of that, so a ranking of metals is the calculation's, and may not hold in real contacts. The 25 electron barriers that were calculated at 0.6 eV or less, with 1.5 eV or more for holes, were 0.5 eV too low on average. About a fifth of the library was added after this comparison: most of its magnets, ordered alloys and semimetals, every crystal of over 24 atoms, and those with Pr, Nd or a noble gas. Eleven electron barriers with those metals, seven of them Cr's, were then 0.77 eV off, or 0.43 without Cr on BN, which was 2.2 eV too low. Three more were stopped unfinished.", "properties": {"electron barrier": {"bar": "missed, with an error in a change of substrate of 0.63 eV, against a bar of 0.40 and 1.31 for predicting no change", "least_change_taken_as_resolved": "0.65 eV"}, "hole barrier": {"bar": "missed, with an error in a change of substrate of 0.80 eV, against a bar of 0.40 and 1.71 for predicting no change", "least_change_taken_as_resolved": "0.8 eV"}}, "failed": {"a barrier's change between two metals on one substrate": "an error of 0.44 eV, against a bar of 0.40 and 0.38 for predicting no change", "work of separation": "an error in a change of 1.04 J/m², against a bar of 0.45 and 0.54 for predicting no change"}}, "known_limit": "Against measurements of liquid metals on crystals with a gap, this method's works of separation did worse than predicting no change. They are those of ideal, clean faces, and can be many times the measured ones, above all on diamond, SiC and nitrides. Our DFT code often warns that a k-mesh, which is shifted off Γ, lacks the crystal's symmetry. For 107 bulk crystals with that warning, the HSE06 gaps were within 0.1 eV of VASP's. Its effect on the slabs is untested.", "warnings": ["Nothing tests how far the two crystals would react in time, or whether this interface could be grown. Other faces, endings or oxygen contents can give very different values."], "caution": "Some of these results are doubtful; see the notes after them.", "substrate": {"formula": "La2GeI2", "space_group": "R-3m", "lattice_lengths_A": [4.477, 4.477, 32.445], "face": "(0001)", "cells_in_the_ending": 1, "outer_planes_before_relaxing": "I, La at 2.1 Å", "on_the_relaxed_bare_face": "each element's outermost atom lies at a depth of 0.0 Å for I, 2.1 Å for La and 3.8 Å for Ge", "hse06_gap_eV": 0.64, "r2scan_rvv10_gap_without_spin_orbit_coupling_eV": 0.61, "spin_orbit_coupling_included": true, "bare_ionisation_energy_eV": 5.1, "bare_electron_affinity_eV": 4.47}, "film": {"formula": "PaAs2", "space_group": "P4/nmm", "lattice_lengths_A": [3.998, 3.998, 8.139], "face": "(101)", "cells_in_the_ending": 1, "outer_planes_before_relaxing": "As, As at 0.5 Å, Pa₂ at 1.4 Å, As at 2.3 Å", "on_the_relaxed_bare_face": "each element's outermost atom lies at a depth of 0.0 Å for As and 1.4 Å for Pa", "note": "The lattice lengths are the unstrained crystal's, and the bare levels the strained film's.", "bare_work_function_eV": 4.7}, "fit": "2 cells of PaAs₂(101) on 4 of La₂GeI₂(0001), with [010] along [10-10], in 69.4 Å² and 108 atoms; the film is strained by −1.3% and −3.0% in the plane and +2.5% along its normal", "values": {"electron_barrier_eV": 0.07, "hole_barrier_eV": 0.57, "work_of_separation_J_per_m2": 0.26, "shortest_distance_across_A": 3.75, "interface_dipole_eV": 0.16}, "standard_errors": {"electron_barrier_eV": 0.2, "hole_barrier_eV": 0.2, "interface_dipole_eV": 0.2}, "definitions": {"electron_barrier_eV": "The substrate's conduction edge less the Fermi level.", "hole_barrier_eV": "The Fermi level less the substrate's valence edge.", "work_of_separation_J_per_m2": "The energy to part the interface into two relaxed slabs, with the film still strained.", "shortest_distance_across_A": "The shortest distance between an atom of the substrate and one of the film.", "interface_dipole_eV": "How far joining raises the film's levels against the substrate's, from where a common vacuum level puts them.", "standard_errors": "Rough allowances for tied endings, a field in a slab, charge in r²SCAN's bands or a semimetal's gap on the k-mesh. They aren't statistical, and leave out the method's own error."}, "search": ["the learned potential PET-MAD, with D3's dispersion, relaxed 32 placings, and has a work of separation of 0.30 J/m² for this one", "La₂GeI₂ ends, before relaxing and in one cell of its face, in I, La at 2.1 Å", "PaAs₂ ends, before relaxing and in one cell of its face, in As, As at 0.5 Å, Pa₂ at 1.4 Å, As at 2.3 Å"], "other_endings": [], "bonding": "shortest distance across 3.75 Å (As–I, the film's atom first); contacts within 1.17 times their covalent radii and 0.7 Å of both atoms' shortest: none", "structure": {"cell_A": [[0.0, 7.755, 0.0], [-8.954, 0.0, 0.0], [0.0, 0.0, 60.48]], "symbols": "I La Ge La I I La Ge La I I La Ge La I I La Ge La I I La Ge La I I La Ge La I I La Ge La I I La Ge La I I La Ge La I I La Ge La I I La Ge La I I La Ge La I As As Pa Pa As As As As Pa Pa As As As As Pa Pa As As As As Pa Pa As As As As Pa Pa As As As As Pa Pa As As As As Pa Pa As As As As Pa Pa As As", "substrate_atoms": 60, "positions_from_the_learned_potential_A": [[-2.24, 3.88, 7.56], [-2.24, 1.29, 9.63], [-4.48, 2.59, 11.3], [-2.24, 3.88, 12.99], [-2.24, 1.29, 15.05], [-4.48, 2.58, 18.39], [-4.48, 0.0, 20.46], [-2.24, 1.29, 22.13], [-4.48, 2.58, 23.81], [-4.48, 0.0, 25.87], [-2.24, 1.29, 29.21], [-4.48, 2.58, 31.27], [-4.47, 7.75, 32.95], [-2.21, 1.28, 34.61], [-4.32, 2.59, 36.67], [-4.48, 0.01, 7.56], [-4.48, 5.17, 9.63], [-6.72, 6.47, 11.3], [-4.48, 7.75, 12.99], [-4.48, 5.17, 15.05], [-6.72, 6.46, 18.39], [-6.72, 3.88, 20.46], [-4.48, 5.17, 22.13], [-6.72, 6.46, 23.81], [-6.72, 3.88, 25.87], [-4.48, 5.17, 29.21], [-6.72, 6.46, 31.27], [-6.73, 3.88, 32.95], [-4.49, 5.17, 34.62], [-6.85, 6.46, 36.58], [-6.72, 3.88, 7.56], [-6.72, 1.29, 9.63], [-0.0, 2.59, 11.3], [-6.72, 3.88, 12.99], [-6.72, 1.29, 15.05], [-0.0, 2.58, 18.39], [-8.95, 0.0, 20.46], [-6.72, 1.29, 22.13], [-0.0, 2.58, 23.81], [-8.95, 0.0, 25.87], [-6.72, 1.29, 29.21], [-8.95, 2.58, 31.27], [-8.95, 7.75, 32.95], [-6.69, 1.31, 34.62], [-8.89, 2.6, 36.71], [-0.0, 0.01, 7.56], [-0.0, 5.17, 9.63], [-2.24, 6.47, 11.3], [-0.0, 7.75, 12.99], [-8.95, 5.17, 15.05], [-2.24, 6.46, 18.39], [-2.24, 3.88, 20.46], [-8.95, 5.17, 22.13], [-2.24, 6.46, 23.81], [-2.24, 3.88, 25.87], [-0.0, 5.17, 29.21], [-2.24, 6.46, 31.27], [-2.25, 3.87, 32.95], [-0.04, 5.16, 34.6], [-2.36, 6.47, 36.82], [-1.04, 2.5, 52.92], [-6.23, 2.66, 52.47], [-3.47, 2.45, 51.52], [-8.42, 0.58, 51.58], [-5.55, 0.46, 50.66], [-2.0, 0.52, 50.13], [-8.18, 2.49, 49.4], [-4.72, 2.48, 48.84], [-1.81, 2.48, 48.02], [-6.76, 0.55, 47.85], [-3.87, 0.53, 47.04], [-0.38, 0.53, 46.53], [-6.48, 2.5, 45.75], [-3.0, 2.49, 45.23], [-0.1, 2.49, 44.43], [-5.05, 0.55, 44.25], [-2.15, 0.55, 43.42], [-7.63, 0.54, 42.89], [-4.84, 2.47, 42.14], [-1.31, 2.37, 41.6], [-7.4, 2.51, 40.73], [-3.39, 0.51, 40.72], [-0.61, 0.66, 39.83], [-5.83, 0.6, 39.4], [-1.04, 6.38, 52.92], [-6.23, 6.54, 52.47], [-3.47, 6.33, 51.52], [-8.42, 4.45, 51.58], [-5.55, 4.34, 50.66], [-2.0, 4.4, 50.13], [-8.18, 6.37, 49.4], [-4.72, 6.36, 48.84], [-1.81, 6.35, 48.02], [-6.76, 4.43, 47.85], [-3.87, 4.41, 47.04], [-0.38, 4.41, 46.53], [-6.48, 6.37, 45.75], [-3.0, 6.36, 45.23], [-0.1, 6.36, 44.43], [-5.05, 4.43, 44.25], [-2.14, 4.42, 43.41], [-7.63, 4.43, 42.89], [-4.84, 6.34, 42.13], [-1.3, 6.25, 41.59], [-7.38, 6.39, 40.71], [-3.38, 4.38, 40.71], [-0.6, 4.61, 39.79], [-5.83, 4.43, 39.41]], "relaxed_positions_A": [[-2.24, 3.88, 7.56], [-2.24, 1.29, 9.63], [-4.48, 2.59, 11.3], [-2.24, 3.88, 12.99], [-2.24, 1.29, 15.05], [-4.48, 2.58, 18.39], [-4.48, 0.0, 20.46], [-2.24, 1.29, 22.13], [-4.48, 2.58, 23.81], [-4.48, 0.0, 25.87], [-2.24, 1.29, 29.21], [-4.48, 2.58, 31.27], [-4.47, 7.75, 32.95], [-2.22, 1.28, 34.63], [-4.42, 2.58, 36.65], [-4.48, 0.01, 7.56], [-4.48, 5.17, 9.63], [-6.72, 6.47, 11.3], [-4.48, 7.75, 12.99], [-4.48, 5.17, 15.05], [-6.72, 6.46, 18.39], [-6.72, 3.88, 20.46], [-4.48, 5.17, 22.13], [-6.72, 6.46, 23.81], [-6.72, 3.88, 25.87], [-4.48, 5.17, 29.21], [-6.72, 6.46, 31.27], [-6.72, 3.88, 32.95], [-4.48, 5.17, 34.63], [-6.77, 6.46, 36.62], [-6.72, 3.88, 7.56], [-6.72, 1.29, 9.63], [-0.0, 2.59, 11.3], [-6.72, 3.88, 12.99], [-6.72, 1.29, 15.05], [0.0, 2.58, 18.39], [-8.95, 0.0, 20.46], [-6.72, 1.29, 22.13], [0.0, 2.58, 23.81], [-8.95, 0.0, 25.87], [-6.72, 1.29, 29.21], [-8.95, 2.58, 31.27], [-8.95, 7.75, 32.95], [-6.71, 1.3, 34.63], [-8.92, 2.57, 36.71], [-0.0, 0.01, 7.56], [-0.0, 5.17, 9.63], [-2.24, 6.47, 11.3], [0.0, 7.75, 12.99], [-8.95, 5.17, 15.05], [-2.24, 6.46, 18.39], [-2.24, 3.88, 20.46], [-8.95, 5.17, 22.13], [-2.24, 6.46, 23.81], [-2.24, 3.88, 25.87], [0.0, 5.17, 29.21], [-2.24, 6.46, 31.27], [-2.24, 3.87, 32.95], [-0.02, 5.16, 34.63], [-2.28, 6.45, 36.75], [-1.1, 2.6, 53.27], [-6.29, 2.75, 52.81], [-3.53, 2.55, 51.86], [-8.48, 0.67, 51.92], [-5.61, 0.55, 51.0], [-2.06, 0.62, 50.47], [-8.24, 2.58, 49.75], [-4.77, 2.57, 49.18], [-1.86, 2.57, 48.36], [-6.82, 0.65, 48.19], [-3.93, 0.62, 47.38], [-0.44, 0.63, 46.88], [-6.54, 2.59, 46.1], [-3.06, 2.58, 45.57], [-0.16, 2.58, 44.72], [-5.08, 0.65, 44.58], [-2.17, 0.64, 43.72], [-7.65, 0.64, 43.18], [-4.8, 2.58, 42.49], [-1.23, 2.63, 41.76], [-7.29, 2.57, 41.03], [-3.37, 0.66, 41.04], [-0.57, 0.49, 40.08], [-5.76, 0.66, 39.66], [-1.1, 6.48, 53.27], [-6.29, 6.63, 52.81], [-3.53, 6.42, 51.86], [-8.48, 4.55, 51.92], [-5.61, 4.43, 51.0], [-2.06, 4.49, 50.47], [-8.24, 6.46, 49.75], [-4.77, 6.45, 49.18], [-1.86, 6.45, 48.36], [-6.82, 4.52, 48.19], [-3.93, 4.5, 47.38], [-0.44, 4.5, 46.88], [-6.54, 6.47, 46.1], [-3.06, 6.46, 45.57], [-0.16, 6.45, 44.72], [-5.08, 4.52, 44.58], [-2.17, 4.51, 43.73], [-7.65, 4.52, 43.18], [-4.8, 6.47, 42.49], [-1.22, 6.48, 41.78], [-7.28, 6.46, 41.02], [-3.39, 4.53, 41.04], [-0.59, 4.5, 40.11], [-5.78, 4.49, 39.66]], "largest_force_eV_per_A": 0.026}, "notes_on_the_results": {"warnings": ["The Fermi level has reached r²SCAN's own conduction band, whose carriers hold it back, so the barriers are less sure. The edges are read just behind the relaxed atoms."]}, "run_times": ["structure search with the learned potential PET-MAD and D3 (108 atoms): 108 s on 16 vCPUs (AMD EPYC).", "r²SCAN+rVV10 potentials and edges of a bulk crystal in our DFT code (5 atoms): 5 s on 16 vCPUs (AMD EPYC).", "HSE06 band edges of a bulk crystal in our DFT code (5 atoms): 9 s on 16 vCPUs (AMD EPYC).", "r²SCAN+rVV10 relaxation of a slab in our DFT code, 3 runs (48 to 108 atoms): 572 to 4,604 s each on 16 vCPUs (AMD EPYC, Intel Xeon).", "r²SCAN+rVV10 single point of a slab in our DFT code (108 atoms): 1,029 s on 60 vCPUs (Intel Xeon).", "r²SCAN+rVV10 relaxation of a slab in our DFT code (60 atoms): 44 s on 16 vCPUs (AMD EPYC).", "r²SCAN+rVV10 single point of a slab in our DFT code (60 atoms): 261 s on 16 vCPUs (Intel Xeon).", "r²SCAN+rVV10 single point of a slab in our DFT code (48 atoms): 308 s on 16 vCPUs (Intel Xeon)."]}